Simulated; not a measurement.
{"material": "P4₂/nmc ZrO₂(100) on F-43m SiC(110)", "family": "junctions of semiconductors and insulators", "design": {"substrate": "SiC", "film": "ZrO2 P4_2/nmc", "fit": 1}, "method": "One abrupt interface between two stoichiometric slabs in vacuum, at 0 K, with the film strained to the substrate. Indices are on the axes of each space group's standard setting. Each crystal was relaxed beforehand in r²SCAN+rVV10 in VASP. The learned potential PET-MAD ranked its faces and endings, and with D3 chose the arrangement, and but for magnetic metals and some other magnets set the film's thinning and inner displacements and each slab's far face, which DFT holds as they are. r²SCAN+rVV10 in our DFT code (PAW, 480 eV, dipole correction) relaxed up to 6 Å on each side of the interface, and the same atoms of each slab alone, for up to three pairs of endings. The values are those of the pair with the highest work of separation less the cost of its two cuts, which is the potential's less what the bare slabs gain in DFT. Band edges are those of the unstrained bulk crystals in HSE06, plus any spin–orbit shift from r²SCAN in VASP, lined up by the atoms' potentials in each slab's middle, and followed to the interface along any field there.", "check_against_measurements": {"summary": "The valence offsets were compared with published measurements on 103 pairs, whatever face was measured, and the conduction offsets on 40, many of them derived from measured gaps. They were 0.91 and 0.93 eV off (root mean square). Half of the valence offsets were within 0.38 eV, but 19 missed by over 1 eV, and the worst by 3.9 eV. Sorted afterwards, those with a face that is said to be made neutral by a partly filled plane, or with a warning of a field, did no better than predicting no change, and those with a gap of over 6 eV were about 1.2 eV off. The work and the dipole are unchecked. About a fifth of the library was added after this comparison: most of its magnets, ordered alloys and semimetals, every crystal of over 24 atoms, and those with Pr, Nd or a noble gas.", "properties": {"valence offset": {"bar": "missed, with a mean error in a change of 0.92 eV, against a bar of 0.35 and 1.76 for predicting no change", "least_change_taken_as_resolved": "0.95 eV"}, "conduction offset": {"bar": "missed, with a mean error in a change of 0.70 eV, against a bar of 0.35 and 1.42 for predicting no change", "least_change_taken_as_resolved": "0.95 eV"}}}, "known_limit": "Our DFT code often warns that a k-mesh, which is shifted off Γ, lacks the crystal's symmetry. For 107 bulk crystals with that warning, the HSE06 gaps were within 0.1 eV of VASP's. Its effect on the slabs is untested.", "warnings": ["Nothing tests how far the two crystals would react in time, or whether this interface could be grown. Other faces, endings or oxygen contents can give very different values."], "caution": "Some of these results are doubtful; see the notes after them.", "substrate": {"formula": "SiC", "space_group": "F-43m", "lattice_lengths_A": [4.35, 4.35, 4.35], "face": "(110)", "cells_in_the_ending": 1, "outer_planes_before_relaxing": "SiC, SiC at 1.5 Å", "on_the_relaxed_bare_face": "each element's outermost atom lies at a depth of 0.0 Å for C and 0.2 Å for Si", "hse06_gap_eV": 2.22, "r2scan_rvv10_gap_without_spin_orbit_coupling_eV": 1.68, "spin_orbit_coupling_included": false, "bare_ionisation_energy_eV": 6.71, "bare_electron_affinity_eV": 4.49}, "film": {"formula": "ZrO2", "space_group": "P4_2/nmc", "lattice_lengths_A": [3.596, 3.596, 5.201], "face": "(100)", "cells_in_the_ending": 1, "outer_planes_before_relaxing": "ZrO₂, ZrO₂ at 1.8 Å", "on_the_relaxed_bare_face": "each element's outermost atom lies at a depth of 0.0 Å for O and 0.3 Å for Zr", "note": "The lattice lengths are the unstrained crystal's, and the bare levels the strained film's.", "hse06_gap_eV": 5.69, "r2scan_rvv10_gap_without_spin_orbit_coupling_eV": 4.58, "spin_orbit_coupling_included": true, "bare_ionisation_energy_eV": 6.93, "bare_electron_affinity_eV": 1.24}, "fit": "3 cells of ZrO₂(100) on 4 of SiC(110), with [011] along [1-10], in 53.5 Å² and 195 atoms; the film is strained by −1.2% and −3.4% in the plane and +1.5% along its normal", "values": {"valence_offset_eV": -3.39, "conduction_offset_eV": 0.08, "work_of_separation_J_per_m2": 2.33, "shortest_distance_across_A": 1.71, "interface_dipole_eV": -3.17, "alignment": "between types I and II, as the two conduction edges are nearly level"}, "standard_errors": {}, "definitions": {"valence_offset_eV": "The film's valence edge less the substrate's.", "conduction_offset_eV": "The film's conduction edge less the substrate's.", "work_of_separation_J_per_m2": "The energy to part the interface into two relaxed slabs, with the film still strained.", "shortest_distance_across_A": "The shortest distance between an atom of the substrate and one of the film.", "interface_dipole_eV": "How far joining raises the film's levels against the substrate's, from where a common vacuum level puts them."}, "search": ["the learned potential PET-MAD, with D3's dispersion, relaxed 32 placings, and has a work of separation of 2.44 J/m² for this one", "SiC ends, before relaxing and in one cell of its face, in SiC, SiC at 1.5 Å", "ZrO₂ ends, before relaxing and in one cell of its face, in ZrO₂, ZrO₂ at 1.8 Å"], "other_endings": [], "bonding": "shortest distance across 1.71 Å (O–Si, the film's atom first); contacts within 1.17 times their covalent radii and 0.7 Å of both atoms' shortest: O–Si 7.5 per nm² at 1.71–1.77 Å, Zr–C 7.5 per nm² at 2.26–2.50 Å", "structure": {"cell_A": [[6.152, 0.0, 0.0], [0.0, 8.701, 0.0], [0.0, 0.0, 50.4]], "symbols": "Si C Si C Si C Si C Si C Si C Si C Si C Si C Si C Si C Si C Si C Si C Si C Si C Si C Si C Si C Si C Si C Si C Si C Si C Si C Si C Si C Si C Si C Si C Si C Si C Si C Si C Si C Si C Si C Si C Si C Si C Si C Si C Si C Si C Si C Si C Si C Si C Zr O O Zr O O Zr O O Zr O O Zr O O Zr O O Zr O O Zr O O Zr O O Zr O O Zr O O Zr O O Zr O O Zr O O Zr O O Zr O O Zr O O Zr O O Zr O O Zr O O Zr O O Zr O O Zr O O Zr O O Zr O O Zr O O Zr O O Zr O O Zr O O Zr O O Zr O O Zr O O Zr O O", "substrate_atoms": 96, "positions_from_the_learned_potential_A": [[1.53, 1.95, 6.78], [6.15, 1.13, 6.54], [6.15, 0.0, 8.01], [1.54, 3.29, 8.05], [1.54, 2.17, 9.62], [6.15, 1.08, 9.59], [6.15, 0.0, 11.13], [1.54, 3.27, 11.13], [1.54, 2.18, 12.67], [0.0, 1.09, 12.67], [0.0, 0.0, 14.21], [1.54, 3.26, 14.21], [1.54, 2.18, 15.75], [0.0, 1.09, 15.75], [0.0, 0.0, 17.28], [1.54, 3.26, 17.28], [1.54, 2.18, 18.83], [0.0, 1.09, 18.82], [6.15, 0.01, 20.36], [1.55, 3.27, 20.35], [1.56, 2.18, 21.91], [0.01, 1.13, 21.91], [0.13, 8.63, 23.34], [1.57, 3.23, 23.39], [1.53, 6.3, 6.78], [6.15, 5.48, 6.54], [6.15, 4.35, 8.01], [1.54, 7.64, 8.05], [1.54, 6.52, 9.62], [6.15, 5.43, 9.59], [6.15, 4.35, 11.13], [1.54, 7.62, 11.13], [1.54, 6.53, 12.67], [0.0, 5.44, 12.67], [0.0, 4.35, 14.21], [1.54, 7.61, 14.21], [1.54, 6.53, 15.75], [0.0, 5.44, 15.75], [0.0, 4.35, 17.28], [1.54, 7.61, 17.28], [1.53, 6.52, 18.81], [6.15, 5.43, 18.83], [6.14, 4.34, 20.39], [1.52, 7.61, 20.32], [1.52, 6.49, 21.84], [6.14, 5.4, 21.98], [6.09, 4.06, 23.49], [1.58, 7.52, 23.31], [4.61, 1.95, 6.78], [3.07, 1.13, 6.54], [3.08, 0.0, 8.01], [4.61, 3.29, 8.05], [4.61, 2.17, 9.62], [3.07, 1.08, 9.59], [3.08, 0.0, 11.13], [4.61, 3.27, 11.13], [4.61, 2.18, 12.67], [3.08, 1.09, 12.67], [3.08, 0.0, 14.21], [4.61, 3.26, 14.21], [4.61, 2.18, 15.75], [3.08, 1.09, 15.75], [3.08, 0.0, 17.28], [4.61, 3.26, 17.28], [4.61, 2.17, 18.82], [3.08, 1.08, 18.81], [3.07, 8.68, 20.34], [4.61, 3.24, 20.35], [4.56, 2.17, 21.94], [3.06, 1.06, 21.86], [3.05, 8.62, 23.34], [4.44, 3.29, 23.37], [4.61, 6.3, 6.78], [3.07, 5.48, 6.54], [3.08, 4.35, 8.01], [4.61, 7.64, 8.05], [4.61, 6.52, 9.62], [3.07, 5.43, 9.59], [3.08, 4.35, 11.13], [4.61, 7.62, 11.13], [4.61, 6.53, 12.67], [3.08, 5.44, 12.67], [3.08, 4.35, 14.21], [4.61, 7.61, 14.21], [4.61, 6.53, 15.75], [3.08, 5.44, 15.75], [3.08, 4.35, 17.28], [4.61, 7.61, 17.28], [4.62, 6.53, 18.84], [3.08, 5.44, 18.8], [3.1, 4.35, 20.33], [4.62, 7.61, 20.37], [4.65, 6.56, 21.98], [3.09, 5.52, 21.81], [2.99, 4.41, 23.24], [4.67, 7.76, 23.45], [0.47, 5.91, 43.55], [0.57, 3.81, 43.86], [2.55, 5.21, 43.8], [5.62, 3.03, 42.18], [5.56, 5.16, 41.97], [1.46, 6.61, 41.94], [0.69, 6.08, 40.02], [0.91, 4.05, 40.04], [2.97, 5.5, 40.15], [5.84, 3.19, 38.29], [5.68, 5.25, 38.29], [1.57, 6.69, 38.29], [0.73, 6.11, 36.47], [0.89, 4.05, 36.47], [2.96, 5.51, 36.47], [5.84, 3.19, 34.64], [5.68, 5.25, 34.64], [1.57, 6.69, 34.64], [0.73, 6.11, 32.82], [0.89, 4.05, 32.82], [2.96, 5.51, 32.82], [5.84, 3.19, 30.99], [5.68, 5.25, 30.99], [1.57, 6.69, 30.99], [0.71, 6.04, 29.19], [0.92, 3.89, 29.19], [2.86, 5.56, 29.18], [5.8, 3.14, 27.35], [5.67, 5.09, 27.72], [1.7, 6.77, 27.0], [0.89, 6.43, 25.18], [0.01, 4.67, 25.05], [2.79, 5.11, 24.83], [2.52, 3.01, 43.55], [2.62, 0.91, 43.86], [4.6, 2.31, 43.8], [1.52, 0.13, 42.18], [1.45, 2.26, 41.97], [3.51, 3.71, 41.94], [2.74, 3.18, 40.02], [2.96, 1.15, 40.04], [5.02, 2.6, 40.15], [1.74, 0.29, 38.29], [1.58, 2.35, 38.29], [3.62, 3.79, 38.29], [2.78, 3.21, 36.47], [2.94, 1.15, 36.47], [5.01, 2.6, 36.47], [1.74, 0.29, 34.64], [1.58, 2.35, 34.64], [3.62, 3.79, 34.64], [2.78, 3.21, 32.82], [2.94, 1.15, 32.82], [5.01, 2.6, 32.82], [1.74, 0.29, 30.99], [1.58, 2.35, 30.99], [3.62, 3.79, 30.99], [2.81, 3.29, 29.19], [2.79, 1.2, 29.06], [4.92, 2.58, 29.13], [1.64, 0.28, 27.42], [1.52, 2.33, 26.86], [3.44, 4.01, 27.25], [2.91, 2.97, 25.38], [2.96, 0.81, 24.81], [4.71, 2.24, 25.94], [4.57, 0.11, 43.55], [4.67, 6.71, 43.86], [0.5, 8.11, 43.8], [3.57, 5.93, 42.18], [3.5, 8.06, 41.97], [5.56, 0.81, 41.94], [4.8, 0.28, 40.02], [5.01, 6.95, 40.04], [0.92, 8.4, 40.15], [3.79, 6.09, 38.29], [3.63, 8.15, 38.29], [5.67, 0.89, 38.29], [4.83, 0.3, 36.47], [4.99, 6.95, 36.47], [0.91, 8.41, 36.47], [3.79, 6.09, 34.64], [3.63, 8.15, 34.64], [5.67, 0.89, 34.64], [4.83, 0.3, 32.82], [4.99, 6.95, 32.82], [0.91, 8.41, 32.82], [3.79, 6.09, 30.99], [3.63, 8.15, 30.99], [5.67, 0.89, 30.99], [4.72, 0.32, 29.22], [4.93, 6.96, 29.14], [1.02, 8.19, 29.17], [3.9, 6.08, 27.39], [3.58, 8.28, 27.38], [5.8, 0.75, 27.54], [4.72, 0.14, 25.69], [5.25, 6.92, 26.13], [0.46, 0.27, 25.04]], "relaxed_positions_A": [[1.53, 1.95, 6.78], [6.15, 1.13, 6.54], [6.15, 0.0, 8.01], [1.54, 3.29, 8.05], [1.54, 2.17, 9.62], [6.15, 1.08, 9.59], [6.15, 0.0, 11.13], [1.54, 3.27, 11.13], [1.54, 2.18, 12.67], [0.0, 1.09, 12.67], [0.0, 0.0, 14.21], [1.54, 3.26, 14.21], [1.54, 2.18, 15.75], [0.0, 1.09, 15.75], [0.0, 0.0, 17.28], [1.54, 3.26, 17.28], [1.54, 2.18, 18.82], [-0.0, 1.09, 18.82], [6.15, 0.01, 20.36], [1.55, 3.27, 20.36], [1.56, 2.17, 21.89], [0.01, 1.13, 21.91], [0.12, 8.66, 23.33], [1.59, 3.22, 23.39], [1.53, 6.3, 6.78], [6.15, 5.48, 6.54], [6.15, 4.35, 8.01], [1.54, 7.64, 8.05], [1.54, 6.52, 9.62], [6.15, 5.43, 9.59], [6.15, 4.35, 11.13], [1.54, 7.62, 11.13], [1.54, 6.53, 12.67], [0.0, 5.44, 12.67], [0.0, 4.35, 14.21], [1.54, 7.61, 14.21], [1.54, 6.53, 15.75], [0.0, 5.44, 15.75], [0.0, 4.35, 17.28], [1.54, 7.61, 17.28], [1.53, 6.52, 18.81], [6.15, 5.43, 18.85], [6.14, 4.33, 20.4], [1.52, 7.61, 20.34], [1.52, 6.49, 21.85], [6.14, 5.4, 22.03], [6.09, 4.05, 23.5], [1.56, 7.53, 23.35], [4.61, 1.95, 6.78], [3.07, 1.13, 6.54], [3.08, 0.0, 8.01], [4.61, 3.29, 8.05], [4.61, 2.17, 9.62], [3.07, 1.08, 9.59], [3.08, 0.0, 11.13], [4.61, 3.27, 11.13], [4.61, 2.18, 12.67], [3.08, 1.09, 12.67], [3.08, 0.0, 14.21], [4.61, 3.26, 14.21], [4.61, 2.18, 15.75], [3.08, 1.09, 15.75], [3.08, 0.0, 17.28], [4.61, 3.26, 17.28], [4.61, 2.17, 18.82], [3.07, 1.08, 18.82], [3.07, 8.67, 20.35], [4.61, 3.24, 20.36], [4.56, 2.16, 21.93], [3.05, 1.05, 21.88], [3.03, 8.63, 23.36], [4.44, 3.27, 23.41], [4.61, 6.3, 6.78], [3.07, 5.48, 6.54], [3.08, 4.35, 8.01], [4.61, 7.64, 8.05], [4.61, 6.52, 9.62], [3.07, 5.43, 9.59], [3.08, 4.35, 11.13], [4.61, 7.62, 11.13], [4.61, 6.53, 12.67], [3.08, 5.44, 12.67], [3.08, 4.35, 14.21], [4.61, 7.61, 14.21], [4.61, 6.53, 15.75], [3.08, 5.44, 15.75], [3.08, 4.35, 17.28], [4.61, 7.61, 17.28], [4.62, 6.53, 18.83], [3.08, 5.45, 18.81], [3.09, 4.35, 20.33], [4.63, 7.61, 20.38], [4.64, 6.57, 21.99], [3.09, 5.52, 21.82], [3.01, 4.4, 23.23], [4.65, 7.76, 23.49], [0.48, 5.9, 43.54], [0.58, 3.8, 43.86], [2.56, 5.2, 43.8], [5.63, 3.02, 42.18], [5.57, 5.15, 41.96], [1.47, 6.6, 41.94], [0.7, 6.06, 40.02], [0.92, 4.04, 40.04], [2.98, 5.49, 40.14], [5.85, 3.18, 38.29], [5.69, 5.24, 38.29], [1.58, 6.68, 38.29], [0.74, 6.09, 36.46], [0.9, 4.03, 36.46], [2.97, 5.49, 36.46], [5.85, 3.18, 34.64], [5.69, 5.24, 34.64], [1.58, 6.68, 34.64], [0.74, 6.09, 32.81], [0.9, 4.03, 32.81], [2.97, 5.49, 32.81], [5.85, 3.18, 30.99], [5.69, 5.24, 30.99], [1.58, 6.68, 30.99], [0.75, 6.04, 29.14], [0.96, 3.92, 29.23], [2.9, 5.56, 29.18], [5.82, 3.13, 27.29], [5.69, 5.08, 27.74], [1.71, 6.76, 27.01], [0.92, 6.34, 25.17], [0.02, 4.57, 25.12], [2.78, 5.13, 24.82], [2.53, 3.0, 43.54], [2.63, 0.9, 43.86], [4.61, 2.3, 43.8], [1.53, 0.12, 42.18], [1.46, 2.25, 41.96], [3.52, 3.7, 41.94], [2.75, 3.16, 40.02], [2.97, 1.14, 40.04], [5.03, 2.59, 40.14], [1.75, 0.28, 38.29], [1.59, 2.34, 38.29], [3.63, 3.78, 38.29], [2.79, 3.19, 36.46], [2.95, 1.13, 36.46], [5.02, 2.59, 36.46], [1.75, 0.28, 34.64], [1.59, 2.34, 34.64], [3.63, 3.78, 34.64], [2.79, 3.19, 32.81], [2.95, 1.13, 32.81], [5.02, 2.59, 32.81], [1.75, 0.28, 30.99], [1.59, 2.34, 30.99], [3.63, 3.78, 30.99], [2.83, 3.3, 29.11], [2.82, 1.2, 29.08], [4.95, 2.59, 29.12], [1.68, 0.29, 27.41], [1.58, 2.34, 26.94], [3.45, 4.04, 27.23], [2.89, 2.95, 25.35], [2.92, 0.78, 24.87], [4.65, 2.22, 26.01], [4.58, 0.1, 43.54], [4.68, 6.7, 43.86], [0.51, 8.1, 43.8], [3.58, 5.92, 42.18], [3.51, 8.05, 41.96], [5.57, 0.8, 41.94], [4.81, 0.26, 40.02], [5.02, 6.94, 40.04], [0.93, 8.39, 40.14], [3.8, 6.08, 38.29], [3.64, 8.14, 38.29], [5.68, 0.88, 38.29], [4.84, 0.29, 36.46], [5.0, 6.93, 36.46], [0.92, 8.39, 36.46], [3.8, 6.08, 34.64], [3.64, 8.14, 34.64], [5.68, 0.88, 34.64], [4.84, 0.29, 32.81], [5.0, 6.93, 32.81], [0.92, 8.39, 32.81], [3.8, 6.08, 30.99], [3.64, 8.14, 30.99], [5.68, 0.88, 30.99], [4.74, 0.32, 29.18], [4.97, 6.97, 29.16], [1.05, 8.2, 29.17], [3.94, 6.1, 27.38], [3.62, 8.28, 27.4], [5.84, 0.75, 27.53], [4.74, 0.12, 25.65], [5.33, 6.94, 26.17], [0.4, 0.49, 24.95]], "largest_force_eV_per_A": 0.076}, "notes_on_the_results": {"warnings": ["The crystals have begun to react or mix, and the values include that. These atoms have lost at least half of their shortest bonds to their own crystal, and are bonded to the other: 1 O of ZrO₂ (from Zr to Si)."]}, "run_times": ["structure search with the learned potential PET-MAD and D3 (195 atoms): 654 s on 16 vCPUs (AMD EPYC).", "r²SCAN+rVV10 potentials and edges of a bulk crystal in our DFT code, 2 runs (2 to 6 atoms): 4 to 6 s each on 16 vCPUs (AMD EPYC, Intel Xeon).", "HSE06 band edges of a bulk crystal in our DFT code, 2 runs (2 to 6 atoms): 6 to 8 s each on 16 vCPUs (AMD EPYC, Intel Xeon).", "r²SCAN+rVV10 relaxation of a slab in our DFT code, 3 runs (96 to 195 atoms): 58 to 860 s each on 16 vCPUs (AMD EPYC).", "r²SCAN+rVV10 single point of a slab in our DFT code, 3 runs (96 to 195 atoms): 29 to 234 s each on 16 vCPUs (AMD EPYC, Intel Xeon)."]}